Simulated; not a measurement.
{"subject": "Diffusion of B along the coincidence interface of Rh(111) with O-terminated α-quartz SiO2(0001)", "series": ["Solutes and the host's own atoms diffusing along the coincidence interface of Rh(111) with O-terminated α-quartz SiO2(0001), in which the moving element changes", "Diffusion of B along interfaces of Rh (fcc), in which the liner or cap changes"], "method": "Plane-wave PAW r²SCAN, at a cutoff of 540 eV, with no spin–orbit coupling, zero-point energy, tunnelling or entropy. The periodic cell has 160 sites and one defect, 9.7 Å from its images. Its size is fixed, as are the atoms at its second interface, 14.8 Å away through the Rh and 11.1 Å on the other side. The perfect crystal's cell has 108 sites, and meshes that are about as dense. A learned potential proposed the defect's forms and the hops between them, some of several atoms at once, from 4.5 Å into the Rh, where heights are negative, to 1.0 Å beyond the interface. The guest wasn't tried on the sites of the SiO2 or inside that, where it may lie lower. An optimiser of ours then relaxed on r²SCAN's forces the forms that might be lowest, and the forms and saddles of the lowest routes, aiming at 0.03 eV/Å, on 6 k-points and with a Gaussian smearing of 0.25 eV. Those runs had no spin. For some lesser hop it found only a path that stays under the route's top, and no saddle. Hops in which atoms pass from site to site in a ring round the cell were left out. Each relaxed hop was traced from end to end, in steps that move no atom by more than about 1 Å, so a short one may have no points but its ends and its top. No frequencies were calculated. Each energy is a single point on 28 k-points, with a search for lower electronic states, extrapolated from a smearing of 0.15 eV. There the program solves a few k-points and interpolates to the rest, and the search's trials take a coarser mesh. The other methods are such single points on r²SCAN's deciding structures, on 28 k-points, scaled to their own volume of Rh: PBEsol (510 eV, lengths × 0.9943) and RPBE (510 eV, lengths × 1.0142). Lengths, charges and moments are r²SCAN's. A route is a chain of hops that carries B on without end, at least partly along the named direction, and its migration barrier is its highest point over that defect's lowest form. Each activation energy counts from the lowest state in its own cell, so where the interface binds the mover it can have a higher one than the crystal and still carry more. An activation energy adds the cost of forming that defect from the lowest state of B in the same cell, with the host's atoms taken from or given to the perfect crystal. B was made to travel only as an interstitial.", "known_errors": "In random cases without a gap, a second search, twice as hard and on another potential, changed the easiest direction's value by 0.03 eV on average (2% of the mean value), and by over 0.1 eV in 4 of 32, and the other direction's by 0.02 eV on average (1% of the mean value), and by over 0.1 eV in 3 of 32. In tests, mostly of metals' grain boundaries, a new search in a cell of about twice the area changed the easiest direction's value by 0.15 eV on average (8% of the mean value), and by over 0.1 eV in 7 of 12, and the other direction's by 0.13 eV on average (6% of the mean value), and by over 0.1 eV in 3 of 11. One ordered boundary or interface at 0 K isn't a real one, which is more disordered and has many routes.", "lab_check": "This sort missed its lab check, of activation energies along wires' interfaces. Differences between liners or caps were off by 0.39 eV, or 128% of their measured size. Real liners and caps are often amorphous, and ours are crystals.", "clean_interface": {"method": "r²SCAN", "surface_cells_of_wire_and_partner": [13, 4], "angle_between_their_shortest_lattice_vectors_deg": 13.9, "wire_strain_percent": 0, "partner_principal_strains_percent": [-1.5, -1.5], "wire_thickness_A": 14.8, "partner_thickness_A": 11.1, "wire_atoms_in_a_full_layer": 13, "wire_atoms_added_at_the_interface": 1, "wires_outer_layers": [{"atoms": 1, "spacing_from_the_partners_first_layer_A": -0.61}, {"atoms": 13, "spacing_from_the_partners_first_layer_A": 1.71}], "pairs_across_the_interface": {"Rh-O": {"shortest_A": 1.97, "within_2.5_A": {"pairs_per_nm2": 20.9, "mean_A": 2.13}}, "Rh-Si": {"shortest_A": 2.73, "within_3.04_A": {"pairs_per_nm2": 3.7, "mean_A": 2.9}}}, "work_of_parting_one_layer_within_the_wire_J_m2": 4.72, "found_by": "learned potentials' searches over translations and the number of the wire's atoms, with the lowest forms relaxed in r²SCAN. The orientation and termination were chosen, and the interface was kept sharp."}, "doubts": ["Some of these results are doubtful; see the notes after them."], "in_the_perfect_crystal": [{"defect": "B on a site", "searched": {"PET-MAD": {"starts": 5, "forms": 1}, "r²SCAN": {"forms": 1}}, "forms": [{"form": "A", "B": {"neighbours_A": {"Rh": [2.03, 2.03, 2.03, 2.03]}, "next_atom_beyond_those_A": 2.49, "Voronoi_volume_A3": 12.1, "from_the_nearest_Rh_site_A": 1.3, "Bader_charge_e": 0.33}, "over_the_lowest_form_eV": {"r²SCAN": 0.0}}], "lowest_form_over_the_lowest_state_of_B_here_eV": {"r²SCAN": 1.23, "PBEsol": 1.35, "RPBE": 1.25}}, {"defect": "B as an interstitial", "searched": {"PET-MAD": {"starts": 23, "forms": 2, "paths": 8}, "r²SCAN": {"forms": 2, "paths": 1, "further_tops_looked_at": 4}}, "forms": [{"form": "A", "B": {"neighbours_A": {"Rh": [2.03, 2.03, 2.03, 2.03, 2.03, 2.03]}, "next_atom_beyond_those_A": 3.32, "Voronoi_volume_A3": 8.3, "Bader_charge_e": 0.31}, "over_the_lowest_form_eV": {"r²SCAN": 0.0}}], "lowest_form_over_the_lowest_state_of_B_here_eV": {"r²SCAN": 0.0, "PBEsol": 0.0, "RPBE": 0.0}, "main_hops": [{"hop": 1, "between_forms": ["A", "A"], "atoms_that_move_A": [["B", 2.69]], "B_at_the_top": {"neighbours_A": {"Rh": [1.88, 1.88, 1.88, 1.98]}, "next_atom_beyond_those_A": 2.97, "Voronoi_volume_A3": 10.0, "Bader_charge_e": 0.86}, "top_over_its_two_ends_eV": {"r²SCAN": [2.17, 2.17]}, "top_over_the_lowest_form_eV": {"r²SCAN": 2.17}}], "lowest_route_in_any_direction": {"hops_in_a_repeat": 1, "repeat_A": 2.69, "highest_hop": 1, "migration_barrier_eV": {"r²SCAN": 2.17, "PBEsol": 2.31, "RPBE": 2.04}}}], "at_the_interface": [{"defect": "B on a site", "searched": {"PET-MAD": {"starts": 42, "forms": 28}, "r²SCAN": {"forms": 2}}, "forms": [{"form": "A", "B": {"height_A": 0.77, "neighbours_A": {"O": [1.34, 1.39]}, "next_atom_beyond_those_A": 2.08, "Voronoi_volume_A3": 9.3, "from_the_nearest_Rh_site_A": 1.7, "Bader_charge_e": 1.75}, "host_atoms_well_off_their_sites": 2, "over_the_lowest_form_eV": {"r²SCAN": 0.0}}], "lowest_form_over_the_lowest_state_of_B_here_eV": {"r²SCAN": 0.0, "PBEsol": 0.0, "RPBE": 0.0}}, {"defect": "B as an interstitial", "searched": {"PET-MAD": {"starts": 224, "forms": 93, "paths": 141}, "r²SCAN": {"forms": 13, "paths": 7, "further_tops_looked_at": 1}}, "forms": [{"form": "A", "B": {"height_A": 0.85, "neighbours_A": {"O": [1.35, 1.37]}, "next_atom_beyond_those_A": 1.98, "Voronoi_volume_A3": 9.7, "Bader_charge_e": 1.86}, "atoms_between_sites": ["B", "O", "O", "O"], "host_atoms_well_off_their_sites": 2, "over_the_lowest_form_eV": {"r²SCAN": 0.0}}, {"form": "B", "B": {"height_A": 0.84, "neighbours_A": {"O": [1.35, 1.4]}, "next_atom_beyond_those_A": 2.05, "Voronoi_volume_A3": 9.3, "Bader_charge_e": 1.73}, "atoms_between_sites": ["B", "O", "O", "O"], "host_atoms_well_off_their_sites": 2, "over_the_lowest_form_eV": {"r²SCAN": 0.09}}, {"form": "C", "B": {"height_A": 0.78, "neighbours_A": {"O": [1.34, 1.4]}, "next_atom_beyond_those_A": 2.05, "Voronoi_volume_A3": 9.4, "Bader_charge_e": 1.73}, "atoms_between_sites": ["B", "O", "O"], "host_atoms_well_off_their_sites": 2, "over_the_lowest_form_eV": {"r²SCAN": 0.15}}, {"form": "D", "B": {"height_A": 0.79, "neighbours_A": {"O": [1.36, 1.4]}, "next_atom_beyond_those_A": 2.01, "Voronoi_volume_A3": 9.4, "Bader_charge_e": 1.78}, "atoms_between_sites": ["B", "O", "O", "O"], "host_atoms_well_off_their_sites": 2, "over_the_lowest_form_eV": {"r²SCAN": 0.25}}, {"form": "E", "B": {"height_A": 0.71, "neighbours_A": {"O": [1.36, 1.39]}, "next_atom_beyond_those_A": 1.99, "Voronoi_volume_A3": 9.1, "Bader_charge_e": 1.8}, "atoms_between_sites": ["B", "O", "O"], "host_atoms_well_off_their_sites": 2, "over_the_lowest_form_eV": {"r²SCAN": 0.42}}, {"form": "F", "B": {"height_A": 0.42, "neighbours_A": {"O": [1.33]}, "next_atom_beyond_those_A": 2.05, "Voronoi_volume_A3": 9.9, "Bader_charge_e": 1.16}, "atoms_between_sites": ["B", "O", "O"], "host_atoms_well_off_their_sites": 1, "over_the_lowest_form_eV": {"r²SCAN": 0.76}}, {"form": "G", "B": {"height_A": 0.41, "neighbours_A": {"O": [1.32]}, "next_atom_beyond_those_A": 2.04, "Voronoi_volume_A3": 10.4, "Bader_charge_e": 1.14}, "atoms_between_sites": ["B", "O", "O"], "host_atoms_well_off_their_sites": 2, "over_the_lowest_form_eV": {"r²SCAN": 0.76}}, {"form": "H", "B": {"height_A": 0.33, "neighbours_A": {"O": [1.32]}, "next_atom_beyond_those_A": 1.94, "Voronoi_volume_A3": 9.6, "Bader_charge_e": 1.22}, "antisites": ["B on O"], "atoms_between_sites": ["O", "O", "O"], "host_atoms_well_off_their_sites": 3, "over_the_lowest_form_eV": {"r²SCAN": 0.9}}], "main_hops": [{"hop": 1, "between_forms": ["C", "F"], "atoms_that_move_A": [["O", 0.9], ["B", 0.86]], "B_at_the_top": {"height_A": 0.5, "neighbours_A": {"O": [1.34]}, "next_atom_beyond_those_A": 2.05, "Voronoi_volume_A3": 9.4, "Bader_charge_e": 1.23}, "top_over_its_two_ends_eV": {"r²SCAN": [0.87, 0.26]}, "top_over_the_lowest_form_eV": {"r²SCAN": 1.02}}, {"hop": 2, "between_forms": ["G", "D"], "atoms_that_move_A": [["B", 1.15], ["O", 0.85]], "B_at_the_top": {"height_A": 0.51, "neighbours_A": {"O": [1.33]}, "next_atom_beyond_those_A": 2.02, "Voronoi_volume_A3": 9.8, "Bader_charge_e": 1.25}, "top_over_its_two_ends_eV": {"r²SCAN": [0.34, 0.86]}, "top_over_the_lowest_form_eV": {"r²SCAN": 1.11}}, {"hop": 3, "between_forms": ["H", "E"], "atoms_that_move_A": [["B", 1.71]], "B_at_the_top": {"height_A": 0.42, "neighbours_A": {"O": [1.34]}, "next_atom_beyond_those_A": 1.97, "Voronoi_volume_A3": 8.8, "Bader_charge_e": 1.28}, "top_over_its_two_ends_eV": {"r²SCAN": [0.21, 0.69]}, "top_over_the_lowest_form_eV": {"r²SCAN": 1.11}}, {"hop": 4, "between_forms": ["F", "D"], "atoms_that_move_A": [["B", 1.64], ["O", 1.19], ["O", 0.99], ["O", 0.93]], "B_at_the_top": {"height_A": 0.34, "neighbours_A": {"O": [1.35]}, "next_atom_beyond_those_A": 2.02, "Voronoi_volume_A3": 8.8, "Bader_charge_e": 1.27}, "top_over_its_two_ends_eV": {"r²SCAN": [0.62, 1.13]}}], "lowest_route_along_[-101]": {"hops_in_a_repeat": 8, "repeat_A": {"[-101]": 9.41, "[1-21]": 2.33}, "highest_hop": 4}, "lowest_route_along_[1-21]": {"hops_in_a_repeat": 8, "repeat_A": {"[-101]": 9.41, "[1-21]": 2.33}, "highest_hop": 4}}], "result": {"in the perfect crystal": {"carried_in_r²SCAN_by": "B as an interstitial", "activation_energy_eV": {"r²SCAN": 2.17, "PBEsol": 2.31, "RPBE": 2.04}}, "along [-101]": {"carried_in_r²SCAN_by": "B as an interstitial"}, "along [1-21]": {"carried_in_r²SCAN_by": "B as an interstitial"}, "easiest_top_over_the_lowest_state_in_the_perfect_crystal_eV": {"r²SCAN": -0.78, "PBEsol": -0.8, "RPBE": -0.67}, "with_the_segregation_energy_counted": {"about": "That difference plus the segregation energy is the change in the activation energy of the flux of B, while it's dilute and in equilibrium with the perfect crystal. A strongly bound one soon fills its sites, and then gains less.", "easiest_direction_less_the_perfect_crystal_eV": {"r²SCAN": -2.95, "PBEsol": -3.11, "RPBE": -2.72}, "agreement": "The methods agree on the sign. In r²SCAN, PBEsol and RPBE that flux has a lower activation energy along the interface. They span 0.39 eV, or 13% of the largest."}, "log10_rates": {"about": "The common logarithm of (kT/h) exp(−E/kT), per second, with that activation energy as E. The prefactor is assumed, and entropies and correlation are left out, so it may be off by a few powers of ten.", "at_100_C": {"easiest direction": {"r²SCAN": -13.4, "PBEsol": -17.1, "RPBE": -19.7, "spread": 6.3}, "perfect crystal": {"r²SCAN": -16.4, "PBEsol": -18.3, "RPBE": -14.7, "spread": 3.6}}, "at_400_C": {"easiest direction": {"r²SCAN": -1.5, "PBEsol": -3.5, "RPBE": -4.9, "spread": 3.4}, "perfect crystal": {"r²SCAN": -3.1, "PBEsol": -4.1, "RPBE": -2.1, "spread": 2.0}}}}, "structures": {"of": "B as an interstitial, at the interface, relaxed in r²SCAN", "cell_A": [[9.4058, 2.3273, 0.0], [-6.7184, 6.982, 0.0], [1.2485, 0.1723, 25.9086]], "interface_at_z_A": 12.95, "symbols": "Rh Rh Rh Rh Rh Rh Rh Rh Rh Rh Rh Rh Rh Si Si Si Si O O O O O O O O Rh Rh Rh Rh Rh Rh Rh Rh Rh Rh Rh Rh Rh Rh Rh Rh Rh Rh Rh Rh Rh Rh Rh Rh Rh Rh Rh Rh Rh Rh Rh Rh Rh Rh Rh Rh Rh Rh Rh Rh Rh Rh Rh Rh Rh Rh Rh Rh Rh Rh Rh Rh Rh Rh Rh Rh Rh Rh Rh Rh Rh Rh Rh Rh Rh Rh Rh Rh Rh Rh Rh Rh Rh Rh Rh Rh Rh Rh O O O O O O O O Si Si Si Si O O O O O O O O Si Si Si Si O O O O O O O O Si Si Si Si O O O O O O O O Si Si Si Si O O O O O O O O Rh B", "lowest_form_A": [[-2.98, 6.44, 24.56], [2.43, 1.87, 24.94], [1.06, 4.14, 24.84], [-0.33, 6.39, 24.82], [5.12, 1.81, 24.82], [3.71, 4.15, 24.73], [2.33, 6.46, 24.86], [1.05, 8.77, 24.84], [6.4, 4.16, 24.82], [5.03, 6.44, 24.83], [3.72, 8.83, 24.82], [-0.25, 1.8, 24.83], [-1.66, 4.07, 24.86], [6.76, 2.8, 22.11], [3.54, 5.82, 22.06], [2.09, 1.31, 22.21], [-1.37, 5.14, 22.06], [6.55, 1.61, 23.21], [3.37, 4.38, 22.75], [-4.51, 6.91, 23.08], [-1.42, 3.8, 22.94], [-1.53, 6.42, 23.09], [1.36, 2.38, 23.24], [3.61, 6.9, 23.31], [6.4, 4.16, 22.87], [-2.91, 5.53, 1.04], [2.52, 0.87, 1.03], [1.17, 3.21, 1.1], [-0.21, 5.52, 1.02], [-1.54, 7.84, 1.11], [3.84, 3.2, 1.03], [2.49, 5.52, 1.1], [1.16, 7.87, 1.04], [6.53, 3.21, 1.03], [5.15, 5.53, 1.04], [3.86, 7.86, 1.05], [-0.18, 0.86, 1.1], [-1.55, 3.2, 1.1], [-1.53, 4.73, 3.26], [-2.86, 7.06, 3.27], [2.51, 2.41, 3.24], [1.16, 4.75, 3.25], [-0.19, 7.06, 3.24], [5.2, 2.41, 3.26], [3.85, 4.73, 3.24], [2.5, 7.06, 3.27], [7.88, 2.41, 3.23], [6.54, 4.73, 3.25], [-4.22, 4.75, 3.22], [-5.56, 7.06, 3.24], [-0.18, 2.41, 3.26], [-0.18, 3.97, 5.43], [-1.52, 6.29, 5.44], [3.86, 1.64, 5.45], [2.52, 3.96, 5.43], [1.18, 6.3, 5.44], [6.54, 1.64, 5.44], [5.2, 3.97, 5.43], [3.86, 6.3, 5.44], [2.52, 8.62, 5.45], [7.89, 3.96, 5.44], [-2.86, 3.97, 5.43], [-4.21, 6.29, 5.44], [1.18, 1.64, 5.44], [1.17, 3.2, 7.61], [-0.15, 5.54, 7.61], [-1.5, 7.85, 7.65], [3.86, 3.2, 7.63], [2.52, 5.53, 7.64], [1.19, 7.86, 7.63], [6.56, 3.19, 7.63], [5.22, 5.54, 7.59], [3.86, 7.85, 7.66], [-0.16, 0.87, 7.64], [-1.5, 3.19, 7.64], [-2.84, 5.52, 7.64], [2.52, 0.86, 7.62], [2.55, 2.38, 9.78], [1.18, 4.77, 9.79], [-0.16, 7.08, 9.8], [5.23, 2.44, 9.8], [3.91, 4.77, 9.75], [2.54, 7.06, 9.9], [7.92, 2.41, 9.86], [6.59, 4.74, 9.8], [5.22, 7.08, 9.8], [-5.52, 7.05, 9.86], [-0.14, 2.41, 9.82], [-1.5, 4.72, 9.83], [-2.85, 7.06, 9.8], [3.88, 1.67, 11.92], [2.56, 3.97, 11.85], [1.14, 6.36, 12.04], [6.55, 1.69, 11.95], [5.24, 3.98, 11.91], [3.9, 6.3, 12.0], [2.56, 8.64, 12.02], [7.95, 4.0, 12.02], [-2.82, 3.97, 11.93], [-4.18, 6.32, 12.07], [1.24, 1.67, 11.94], [-0.11, 3.99, 11.97], [-1.51, 6.27, 11.89], [4.8, 1.48, 13.78], [1.12, 4.24, 14.26], [9.43, 1.78, 13.97], [5.46, 5.85, 13.64], [0.26, 6.75, 14.18], [3.34, 3.55, 14.68], [-3.8, 6.12, 14.23], [8.2, 4.17, 13.98], [1.02, 5.67, 15.09], [4.36, 2.38, 15.09], [-3.67, 4.59, 14.82], [9.06, 3.09, 14.83], [5.67, 3.04, 15.72], [2.5, 6.18, 15.45], [1.01, 1.49, 15.42], [-2.06, 4.71, 15.35], [0.28, 5.22, 16.44], [3.58, 1.4, 16.12], [4.96, 6.46, 16.15], [8.24, 2.6, 16.16], [6.78, 2.55, 16.8], [3.49, 6.07, 16.72], [2.04, 1.35, 16.65], [-1.22, 4.75, 16.8], [-0.36, 8.04, 17.26], [3.42, 4.61, 17.39], [-4.89, 6.91, 17.36], [-1.28, 3.28, 17.39], [-1.72, 5.87, 17.85], [1.85, 2.53, 17.73], [3.05, 7.12, 17.85], [6.67, 3.53, 18.08], [-1.01, 7.2, 18.49], [2.55, 3.78, 18.48], [3.7, 8.45, 18.5], [7.3, 4.91, 18.6], [-2.19, 7.99, 19.24], [1.37, 4.66, 19.14], [9.22, 2.34, 19.11], [6.11, 5.92, 19.0], [0.19, 6.91, 19.52], [3.55, 3.36, 19.67], [4.73, 8.06, 19.67], [-1.12, 2.33, 19.85], [1.04, 5.76, 20.27], [4.35, 2.16, 20.36], [5.68, 6.89, 20.22], [9.09, 3.34, 20.37], [5.82, 2.63, 20.81], [2.38, 6.27, 21.0], [1.17, 1.33, 20.88], [-2.44, 5.27, 20.87], [0.11, 5.14, 21.42], [3.57, 1.64, 21.67], [4.93, 5.98, 21.29], [8.29, 2.67, 21.59], [-1.8, 6.54, 14.32], [2.33, 3.8, 13.81]], "top_of_the_easiest_route_A": [[-2.98, 6.44, 24.56], [2.43, 1.87, 24.94], [1.06, 4.14, 24.84], [-0.33, 6.39, 24.82], [5.12, 1.81, 24.82], [3.71, 4.15, 24.73], [2.33, 6.46, 24.86], [1.05, 8.77, 24.84], [6.4, 4.16, 24.82], [5.03, 6.44, 24.83], [3.72, 8.83, 24.82], [-0.25, 1.8, 24.83], [-1.66, 4.07, 24.86], [6.76, 2.8, 22.11], [3.54, 5.82, 22.06], [2.09, 1.31, 22.21], [-1.37, 5.14, 22.06], [6.55, 1.61, 23.21], [3.37, 4.38, 22.75], [-4.51, 6.91, 23.08], [-1.42, 3.8, 22.94], [-1.53, 6.42, 23.09], [1.36, 2.38, 23.24], [3.61, 6.9, 23.31], [6.4, 4.16, 22.87], [-2.92, 5.53, 1.05], [2.51, 0.87, 1.04], [1.16, 3.21, 1.11], [-0.22, 5.52, 1.03], [-1.55, 7.84, 1.11], [3.82, 3.2, 1.03], [2.48, 5.52, 1.11], [1.15, 7.87, 1.04], [6.52, 3.22, 1.04], [5.14, 5.53, 1.04], [3.84, 7.86, 1.05], [-0.19, 0.86, 1.1], [-1.56, 3.21, 1.1], [-1.56, 4.74, 3.27], [-2.88, 7.07, 3.28], [2.49, 2.42, 3.25], [1.14, 4.75, 3.26], [-0.21, 7.06, 3.25], [5.18, 2.41, 3.27], [3.83, 4.74, 3.25], [2.48, 7.06, 3.28], [7.86, 2.41, 3.24], [6.52, 4.74, 3.26], [-4.24, 4.76, 3.23], [-5.58, 7.07, 3.25], [-0.2, 2.42, 3.26], [-0.21, 3.98, 5.44], [-1.55, 6.3, 5.45], [3.83, 1.65, 5.46], [2.48, 3.98, 5.45], [1.15, 6.3, 5.45], [6.51, 1.65, 5.45], [5.16, 3.98, 5.45], [3.82, 6.3, 5.46], [2.48, 8.63, 5.45], [7.86, 3.97, 5.44], [-2.9, 3.97, 5.44], [-4.24, 6.3, 5.45], [1.14, 1.65, 5.45], [1.13, 3.21, 7.64], [-0.19, 5.54, 7.62], [-1.55, 7.86, 7.65], [3.82, 3.21, 7.65], [2.49, 5.53, 7.68], [1.15, 7.86, 7.65], [6.52, 3.2, 7.65], [5.18, 5.53, 7.64], [3.82, 7.86, 7.66], [-0.2, 0.88, 7.63], [-1.54, 3.2, 7.64], [-2.89, 5.52, 7.65], [2.47, 0.88, 7.64], [2.49, 2.43, 9.82], [1.18, 4.75, 9.86], [-0.2, 7.06, 9.79], [5.16, 2.44, 9.79], [3.79, 4.76, 9.86], [2.48, 7.08, 9.93], [7.85, 2.4, 9.86], [6.48, 4.74, 9.82], [5.16, 7.09, 9.81], [-5.59, 7.06, 9.85], [-0.2, 2.42, 9.8], [-1.54, 4.71, 9.83], [-2.92, 7.08, 9.79], [3.81, 1.64, 11.91], [2.47, 4.04, 12.16], [1.08, 6.41, 12.06], [6.48, 1.69, 11.97], [5.14, 3.99, 11.96], [3.85, 6.37, 12.02], [2.49, 8.68, 12.05], [7.78, 3.98, 11.95], [-2.89, 4.0, 11.93], [-4.24, 6.36, 12.09], [1.16, 1.66, 11.98], [-0.23, 4.1, 12.01], [-1.59, 6.29, 11.87], [5.1, 1.41, 13.69], [1.09, 4.03, 13.88], [9.26, 1.78, 14.03], [5.47, 6.01, 13.64], [0.39, 6.58, 14.13], [3.93, 3.68, 13.79], [-3.71, 6.25, 14.28], [8.48, 4.39, 14.29], [1.15, 5.35, 14.87], [4.54, 2.56, 14.77], [-3.62, 4.71, 14.83], [9.14, 3.02, 15.01], [5.81, 3.14, 15.59], [2.61, 5.87, 15.31], [1.12, 1.36, 15.48], [-2.01, 4.72, 15.34], [0.41, 4.92, 16.25], [3.62, 1.77, 15.85], [5.0, 6.54, 16.14], [8.26, 2.63, 16.29], [6.74, 2.6, 16.8], [3.52, 6.11, 16.62], [2.23, 1.44, 16.62], [-1.09, 4.67, 16.74], [-0.43, 8.09, 17.2], [3.53, 4.75, 17.48], [-4.58, 7.02, 17.43], [-1.27, 3.21, 17.36], [-1.51, 5.82, 17.79], [1.96, 2.62, 17.67], [3.05, 7.34, 17.57], [6.59, 3.55, 18.08], [-0.95, 7.21, 18.45], [2.62, 3.85, 18.48], [3.8, 8.52, 18.39], [7.29, 4.91, 18.59], [-2.16, 7.94, 19.23], [1.41, 4.69, 19.13], [9.31, 2.42, 19.01], [6.15, 5.95, 18.99], [0.28, 6.98, 19.47], [3.58, 3.34, 19.66], [4.67, 7.98, 19.62], [-1.12, 2.32, 19.84], [1.05, 5.79, 20.25], [4.37, 2.12, 20.35], [5.67, 6.88, 20.21], [9.1, 3.33, 20.33], [5.82, 2.61, 20.82], [2.38, 6.29, 21.02], [1.17, 1.33, 20.88], [-2.48, 5.29, 20.9], [0.08, 5.17, 21.36], [3.57, 1.61, 21.66], [4.93, 5.95, 21.27], [8.28, 2.65, 21.54], [-1.65, 6.53, 14.32], [-0.15, 2.55, 13.3]]}, "notes_on_the_results": {"doubts": ["For B on a site, at the interface: the host can rebuild around it into a structure that is 0.40 eV lower in r²SCAN, at the relaxations' settings. That was set aside, so its forms here are only metastable.", "For B as an interstitial, at the interface: the host can rebuild around it into a structure that is 0.27 eV lower in r²SCAN, at the relaxations' settings. That was set aside, so its forms here are only metastable, and a route through rebuilt ones might have a lower top.", "For B as an interstitial, at the interface: its route along [-101] passes a form with an atom on another element's site, and such routes weren't sought systematically.", "For B as an interstitial, at the interface: its route along [1-21] passes a form with an atom on another element's site, and such routes weren't sought systematically.", "For B as an interstitial, at the interface: its lowest form also has O of the clean cell over 0.7 Å from any site, as when the guest pushes an atom aside or takes its place, or the other material flexes. The relaxed hops of its routes don't pass that form, so its barriers assume equilibrium between the forms, and leaving it may take more."]}, "run_times": ["search for forms and paths on the learned potential PET-MAD, 15 runs (108 to 161 atoms): 1 to 1,788 s each on 8 vCPUs (AMD EPYC, AMD EPYC 9755, Intel Xeon).", "search for forms and paths on the learned potential PET-MAD, 2 runs (160 to 161 atoms): 1 to 5,686 s each on 16 vCPUs (AMD EPYC, AMD EPYC 9755).", "r²SCAN relaxations of forms, paths and saddles in the DFT code, 28 runs (160 to 161 atoms): 341 to 6,215 s each on 16 vCPUs (AMD EPYC, AMD EPYC 9755, Intel Xeon).", "r²SCAN single point, with a search for lower electronic states, in the DFT code, 17 runs (108 to 161 atoms): 42 to 84 s each on one H100.", "PBEsol stresses of the perfect crystal, for its lattice, in the DFT code (1 atoms): 6 s on 16 vCPUs (AMD EPYC).", "PBEsol single point, with a search for lower electronic states, in the DFT code, 8 runs (108 to 161 atoms): 22 to 33 s each on one H100.", "RPBE stresses of the perfect crystal, for its lattice, in the DFT code (1 atoms): 5 s on 16 vCPUs (AMD EPYC).", "RPBE single point, with a search for lower electronic states, in the DFT code, 7 runs (108 to 161 atoms): 24 to 39 s each on one H100.", "RPBE single point, with a search for lower electronic states, in the DFT code (160 atoms): 27 s on one H200.", "r²SCAN relaxations of forms, paths and saddles in the DFT code, 5 runs (108 to 109 atoms): 277 to 1,252 s each on 8 vCPUs (AMD EPYC, Intel Xeon).", "r²SCAN single point, with a search for lower electronic states, in the DFT code (108 atoms): 37 s on one H200."]}